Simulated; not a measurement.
{"series": "Re clusters on graphene", "what_changes": "the number of atoms", "about": "These values are gathered from the members' own records, and the series may have further members that aren't given here. A pair of members is compared in the methods that have both. The methods disagree on it if two put it in opposite orders, each by more than any stated margin, and it's otherwise too close to tell if one is within that margin. Signs are counted likewise. A percentage is null where the mean size is within the margin. Agreement between methods doesn't show that they're right.", "quantities": [{"quantity": "heaped less flat, for the whole cluster (positive if flat is lower), in eV", "methods_and_checks": ["Slab DFT in our DFT code, on the lowest flat and heaped clusters that a search with learned potentials and DFT found. Each semilocal method relaxed those, and any hybrid's or VASP's values are single points. A positive binding is a gain. One that breaks or much stretches a bond of the slab counts as reacted, and is used only where no other was found, or where most clusters react. A cluster is heaped if an atom sits on top of others, or stands over 1.2 Å above one and clearly further from the slab, so an upright one counts. Any other is called flat, and can be tilted, puckered or even three-dimensional. Either may be a saddle. This method missed our own marks against measurements. In r²SCAN+rVV10, dimers' binding on metals had a median error of 47% (0.09 eV; always guessing the measured median gives 34%), too strong in 6 of 14, with the right sign in 10 of 11 changes over 0.1 eV. Lone atoms' binding, nearly all on metals, had a median error of 26% (0.53 eV; always guessing the measured median gives 15%), too strong in 21 of 26, with the right sign in 48 of 62 changes over 0.1 eV. Whether the flat cluster of six is the lower gave the observed wetting in 50 of 59 pairs, and wrongly said 'wets' in 9 and 'does not wet' in 0, while guessing that metals alone are wetted gets 50. No nitride, silica or passivated face was among these. The search can miss a form's lowest cluster, and the slab, its mesh or a sheet's cell can be too small. A search of twice the effort from another seed, on 25 random pairs whose surface mostly stays intact, ended over 0.1 eV lower for 8 of 129 structures and as much higher for 1 (by at most 1.2 eV, or 11% of that one's binding against free atoms). It found 6 forms that the first hadn't, and missed 3. With a denser mesh (and a metal one layer thicker) or a wider sheet, the binding per atom of 12 clusters of four against free atoms moved by at most 0.09 eV (2%). Heaped less flat moved by at most 0.11 eV (10% of its mean size), but for one case whose new search missed the lowest heap, by 2.0 eV."], "members": [{"member": "2 atoms", "note": "In PBEsol its lone adatom is another, from a wider search.", "r²SCAN+rVV10": -0.46, "PBEsol": -0.57, "rev-vdW-DF2": -0.52}, {"member": "3 atoms", "note": "Its flat form's atoms differ in height by 1.1 Å, so that form isn't a level layer. In PBEsol its lone adatom is another, from a wider search.", "r²SCAN+rVV10": -0.83, "PBEsol": -0.9, "rev-vdW-DF2": -0.6}, {"member": "4 atoms", "note": "In PBEsol its lone adatom is another, from a wider search.", "r²SCAN+rVV10": -0.64, "PBEsol": -0.89, "rev-vdW-DF2": -0.42}, {"member": "5 atoms", "note": "In PBEsol its lone adatom is another, from a wider search.", "r²SCAN+rVV10": -2.2, "PBEsol": -2.16, "rev-vdW-DF2": -2.08}, {"member": "6 atoms", "note": "In PBEsol its lone adatom is another, from a wider search.", "r²SCAN+rVV10": -3.97, "PBEsol": -3.92, "rev-vdW-DF2": -3.57}], "agreement": {"margin": 0.05, "all methods": {"on_each_member's_sign": {"agree": 5, "disagree": 0}, "on_each_pair's_order": {"agree": 8, "disagree": 1, "too_close_to_tell": 1}}, "PBEsol against r²SCAN+rVV10": {"on_each_member's_sign": {"agree": 5, "disagree": 0}, "on_each_pair's_order": {"agree": 9, "disagree": 0, "too_close_to_tell": 1}, "mean_difference": -0.068, "mean_absolute_difference_as_percent_of_the_mean_size": 6.4, "mean_absolute_difference_in_changes_between_members_as_percent_of_their_mean_size": 8.7}, "rev-vdW-DF2 against r²SCAN+rVV10": {"on_each_member's_sign": {"agree": 5, "disagree": 0}, "on_each_pair's_order": {"agree": 9, "disagree": 1}, "mean_difference": 0.182, "mean_absolute_difference_as_percent_of_the_mean_size": 12.7, "mean_absolute_difference_in_changes_between_members_as_percent_of_their_mean_size": 12.0}}}, {"quantity": "binding of the last atom, against a lone adatom, in eV", "methods_and_checks": ["Slab DFT in our DFT code, on the lowest flat and heaped clusters that a search with learned potentials and DFT found. Each semilocal method relaxed those, and any hybrid's or VASP's values are single points. A positive binding is a gain. One that breaks or much stretches a bond of the slab counts as reacted, and is used only where no other was found, or where most clusters react. A cluster is heaped if an atom sits on top of others, or stands over 1.2 Å above one and clearly further from the slab, so an upright one counts. Any other is called flat, and can be tilted, puckered or even three-dimensional. Either may be a saddle. This method missed our own marks against measurements. In r²SCAN+rVV10, dimers' binding on metals had a median error of 47% (0.09 eV; always guessing the measured median gives 34%), too strong in 6 of 14, with the right sign in 10 of 11 changes over 0.1 eV. Lone atoms' binding, nearly all on metals, had a median error of 26% (0.53 eV; always guessing the measured median gives 15%), too strong in 21 of 26, with the right sign in 48 of 62 changes over 0.1 eV. Whether the flat cluster of six is the lower gave the observed wetting in 50 of 59 pairs, and wrongly said 'wets' in 9 and 'does not wet' in 0, while guessing that metals alone are wetted gets 50. No nitride, silica or passivated face was among these. The search can miss a form's lowest cluster, and the slab, its mesh or a sheet's cell can be too small. A search of twice the effort from another seed, on 25 random pairs whose surface mostly stays intact, ended over 0.1 eV lower for 8 of 129 structures and as much higher for 1 (by at most 1.2 eV, or 11% of that one's binding against free atoms). It found 6 forms that the first hadn't, and missed 3. With a denser mesh (and a metal one layer thicker) or a wider sheet, the binding per atom of 12 clusters of four against free atoms moved by at most 0.09 eV (2%). Heaped less flat moved by at most 0.11 eV (10% of its mean size), but for one case whose new search missed the lowest heap, by 2.0 eV."], "members": [{"member": "2 atoms", "note": "In PBEsol its lone adatom is another, from a wider search.", "r²SCAN+rVV10": 4.61, "PBEsol": 5.18, "rev-vdW-DF2": 5.41}, {"member": "3 atoms", "note": "Its flat form's atoms differ in height by 1.1 Å, so that form isn't a level layer. In PBEsol its lone adatom is another, from a wider search.", "r²SCAN+rVV10": 3.96, "PBEsol": 4.6, "rev-vdW-DF2": 4.32}, {"member": "4 atoms", "note": "In PBEsol its lone adatom is another, from a wider search.", "r²SCAN+rVV10": 4.85, "PBEsol": 5.42, "rev-vdW-DF2": 5.25}, {"member": "5 atoms", "note": "In PBEsol its lone adatom is another, from a wider search.", "r²SCAN+rVV10": 5.32, "PBEsol": 5.59, "rev-vdW-DF2": 5.86}, {"member": "6 atoms", "note": "In PBEsol its lone adatom is another, from a wider search.", "r²SCAN+rVV10": 6.26, "PBEsol": 6.56, "rev-vdW-DF2": 6.39}], "agreement": {"margin": 0.05, "all methods": {"on_each_member's_sign": {"agree": 5, "disagree": 0}, "on_each_pair's_order": {"agree": 9, "disagree": 1}}, "PBEsol against r²SCAN+rVV10": {"on_each_member's_sign": {"agree": 5, "disagree": 0}, "on_each_pair's_order": {"agree": 10, "disagree": 0}, "mean_difference": 0.47, "mean_absolute_difference_as_percent_of_the_mean_size": 9.4, "mean_absolute_difference_in_changes_between_members_as_percent_of_their_mean_size": 19.0}, "rev-vdW-DF2 against r²SCAN+rVV10": {"on_each_member's_sign": {"agree": 5, "disagree": 0}, "on_each_pair's_order": {"agree": 9, "disagree": 1}, "mean_difference": 0.446, "mean_absolute_difference_as_percent_of_the_mean_size": 8.9, "mean_absolute_difference_in_changes_between_members_as_percent_of_their_mean_size": 28.6}}}, {"quantity": "energy per atom over the bulk metal, in eV", "methods_and_checks": ["Slab DFT in our DFT code, on the lowest flat and heaped clusters that a search with learned potentials and DFT found. Each semilocal method relaxed those, and any hybrid's or VASP's values are single points. A positive binding is a gain. One that breaks or much stretches a bond of the slab counts as reacted, and is used only where no other was found, or where most clusters react. A cluster is heaped if an atom sits on top of others, or stands over 1.2 Å above one and clearly further from the slab, so an upright one counts. Any other is called flat, and can be tilted, puckered or even three-dimensional. Either may be a saddle. This method missed our own marks against measurements. In r²SCAN+rVV10, dimers' binding on metals had a median error of 47% (0.09 eV; always guessing the measured median gives 34%), too strong in 6 of 14, with the right sign in 10 of 11 changes over 0.1 eV. Lone atoms' binding, nearly all on metals, had a median error of 26% (0.53 eV; always guessing the measured median gives 15%), too strong in 21 of 26, with the right sign in 48 of 62 changes over 0.1 eV. Whether the flat cluster of six is the lower gave the observed wetting in 50 of 59 pairs, and wrongly said 'wets' in 9 and 'does not wet' in 0, while guessing that metals alone are wetted gets 50. No nitride, silica or passivated face was among these. The search can miss a form's lowest cluster, and the slab, its mesh or a sheet's cell can be too small. A search of twice the effort from another seed, on 25 random pairs whose surface mostly stays intact, ended over 0.1 eV lower for 8 of 129 structures and as much higher for 1 (by at most 1.2 eV, or 11% of that one's binding against free atoms). It found 6 forms that the first hadn't, and missed 3. With a denser mesh (and a metal one layer thicker) or a wider sheet, the binding per atom of 12 clusters of four against free atoms moved by at most 0.09 eV (2%). Heaped less flat moved by at most 0.11 eV (10% of its mean size), but for one case whose new search missed the lowest heap, by 2.0 eV."], "members": [{"member": "2 atoms", "note": "In PBEsol its lone adatom is another, from a wider search.", "r²SCAN+rVV10": 5.44, "PBEsol": 5.43, "rev-vdW-DF2": 5.18}, {"member": "3 atoms", "note": "Its flat form's atoms differ in height by 1.1 Å, so that form isn't a level layer. In PBEsol its lone adatom is another, from a wider search.", "r²SCAN+rVV10": 4.89, "PBEsol": 4.76, "rev-vdW-DF2": 4.64}, {"member": "4 atoms", "note": "In PBEsol its lone adatom is another, from a wider search.", "r²SCAN+rVV10": 4.39, "PBEsol": 4.22, "rev-vdW-DF2": 4.14}, {"member": "5 atoms", "note": "In PBEsol its lone adatom is another, from a wider search.", "r²SCAN+rVV10": 4.0, "PBEsol": 3.87, "rev-vdW-DF2": 3.72}, {"member": "6 atoms", "note": "In PBEsol its lone adatom is another, from a wider search.", "r²SCAN+rVV10": 3.58, "PBEsol": 3.47, "rev-vdW-DF2": 3.35}], "agreement": {"margin": 0.04, "all methods": {"on_each_member's_sign": {"agree": 5, "disagree": 0}, "on_each_pair's_order": {"agree": 10, "disagree": 0}}, "PBEsol against r²SCAN+rVV10": {"on_each_member's_sign": {"agree": 5, "disagree": 0}, "on_each_pair's_order": {"agree": 10, "disagree": 0}, "mean_difference": -0.11, "mean_absolute_difference_as_percent_of_the_mean_size": 2.5, "mean_absolute_difference_in_changes_between_members_as_percent_of_their_mean_size": 7.4}, "rev-vdW-DF2 against r²SCAN+rVV10": {"on_each_member's_sign": {"agree": 5, "disagree": 0}, "on_each_pair's_order": {"agree": 10, "disagree": 0}, "mean_difference": -0.254, "mean_absolute_difference_as_percent_of_the_mean_size": 5.7, "mean_absolute_difference_in_changes_between_members_as_percent_of_their_mean_size": 2.4}}}]}